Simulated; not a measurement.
{"material": "Fm-3m Co(100) on P4/nmm SnO(001)", "family": "metals on semiconductors and insulators", "design": {"substrate": "SnO", "film": "Co Fm-3m", "fit": 1}, "method": "One abrupt interface between two stoichiometric slabs in vacuum, at 0 K, with the film strained to the substrate. Indices are on the axes of each space group's standard setting. Each crystal was relaxed beforehand in r²SCAN+rVV10 in VASP. The learned potential PET-MAD ranked its faces and endings, and with D3 chose the arrangement, and but for magnetic metals and some other magnets set the film's thinning and inner displacements and each slab's far face, which DFT holds as they are. r²SCAN+rVV10 in our DFT code (PAW, 480 eV, dipole correction) relaxed up to 6 Å on each side of the interface, and the same atoms of each slab alone, for up to three pairs of endings. The values are those of the pair with the highest work of separation less the cost of its two cuts, which is the potential's less what the bare slabs gain in DFT. Band edges are those of the unstrained bulk crystals in HSE06, plus any spin–orbit shift from r²SCAN in VASP, lined up by the atoms' potentials in each slab's middle, and followed to the interface along any field there.", "check_against_measurements": {"summary": "The barriers were compared with published measurements on 249 pairs, whatever face was measured and with a pair's two barriers related by its measured gap, and were 0.45 eV off for electrons and 0.53 for holes (root mean square), with the largest misses on wide gaps. Their differences between two substrates under one metal beat predicting none, though for electrons only narrowly without the gaps of over 5 eV, but those between two metals on one substrate didn't: they were 0.44 eV off against 0.38, though 70% of those measured at 0.2 eV or more had the right sign. The works were compared with those of 62 pairs, mostly from liquid drops on ceramics or glass and then raised by 28% (the median by which the solid metals' calculated surface energies exceed their liquids' measured surface tensions), and were 0.76 J/m² too high on average, most of all on nitrides, SiC and diamond, and their differences were worse than predicting none (1.04 against 0.54 J/m²). The dipole is unchecked. Where two metals' barriers were calculated to differ by 0.65 eV or more, the measured difference was typically a third of that, so a ranking of metals is the calculation's, and may not hold in real contacts. The 25 electron barriers that were calculated at 0.6 eV or less, with 1.5 eV or more for holes, were 0.5 eV too low on average. About a fifth of the library was added after this comparison: most of its magnets, ordered alloys and semimetals, every crystal of over 24 atoms, and those with Pr, Nd or a noble gas. Eleven electron barriers with those metals, seven of them Cr's, were then 0.77 eV off, or 0.43 without Cr on BN, which was 2.2 eV too low. Three more were stopped unfinished.", "properties": {"electron barrier": {"bar": "missed, with an error in a change of substrate of 0.63 eV, against a bar of 0.40 and 1.31 for predicting no change", "least_change_taken_as_resolved": "0.65 eV"}, "hole barrier": {"bar": "missed, with an error in a change of substrate of 0.80 eV, against a bar of 0.40 and 1.71 for predicting no change", "least_change_taken_as_resolved": "0.8 eV"}}, "failed": {"a barrier's change between two metals on one substrate": "an error of 0.44 eV, against a bar of 0.40 and 0.38 for predicting no change", "work of separation": "an error in a change of 1.04 J/m², against a bar of 0.45 and 0.54 for predicting no change"}}, "warnings": ["Nothing tests how far the two crystals would react in time, or whether this interface could be grown. Other faces, endings or oxygen contents can give very different values."], "caution": "Some of these results are doubtful; see the notes after them.", "substrate": {"formula": "SnO", "space_group": "P4/nmm", "lattice_lengths_A": [3.797, 3.797, 4.771], "face": "(001)", "cells_in_the_ending": 1, "outer_planes_before_relaxing": "Sn, O₂ at 1.2 Å, Sn at 2.3 Å", "on_the_relaxed_bare_face": "each element's outermost atom lies at a depth of 0.0 Å for Sn and 1.2 Å for O", "hse06_gap_eV": 0.24, "r2scan_rvv10_gap_without_spin_orbit_coupling_eV": -0.01, "spin_orbit_coupling_included": true, "bare_ionisation_energy_eV": 4.37, "bare_electron_affinity_eV": 4.13}, "film": {"formula": "Co", "space_group": "Fm-3m", "lattice_lengths_A": [3.502, 3.502, 3.502], "face": "(100)", "cells_in_the_ending": 1, "outer_planes_before_relaxing": "Co, Co at 1.8 Å", "note": "The lattice lengths are the unstrained crystal's, and the bare levels the strained film's.", "bare_work_function_eV": 4.57}, "fit": "5 cells of Co(100) on 2 of SnO(001), with [031] along [110], in 28.8 Å² and 75 atoms; the film is strained by −3.0% and −3.0% in the plane and +3.3% along its normal", "values": {"electron_barrier_eV": -0.19, "hole_barrier_eV": 0.43, "work_of_separation_J_per_m2": 1.38, "shortest_distance_across_A": 2.58, "interface_dipole_eV": 0.63}, "standard_errors": {"electron_barrier_eV": 0.2, "hole_barrier_eV": 0.2, "interface_dipole_eV": 0.2}, "definitions": {"electron_barrier_eV": "The substrate's conduction edge less the Fermi level.", "hole_barrier_eV": "The Fermi level less the substrate's valence edge.", "work_of_separation_J_per_m2": "The energy to part the interface into two relaxed slabs, with the film still strained.", "shortest_distance_across_A": "The shortest distance between an atom of the substrate and one of the film.", "interface_dipole_eV": "How far joining raises the film's levels against the substrate's, from where a common vacuum level puts them.", "standard_errors": "Rough allowances for tied endings, a field in a slab, charge in r²SCAN's bands or a semimetal's gap on the k-mesh. They aren't statistical, and leave out the method's own error."}, "search": ["the learned potential PET-MAD, with D3's dispersion, relaxed 32 placings, and has a work of separation of 2.23 J/m² for this one", "SnO ends, before relaxing and in one cell of its face, in Sn, O₂ at 1.2 Å, Sn at 2.3 Å", "the potential has no spin, and was given Ni in place of Co", "in the search, ferromagnetic Co kept its bulk's structure throughout"], "other_endings": [], "bonding": "shortest distance across 2.58 Å (Co–Sn, the film's atom first); contacts within 1.17 times their covalent radii and 0.7 Å of both atoms' shortest: Co–Sn 13.9 per nm² at 2.58 Å", "structure": {"cell_A": [[3.797, 3.797, 0.0], [-3.797, 3.797, 0.0], [0.0, 0.0, 48.0]], "symbols": "Sn O O Sn Sn O O Sn Sn O O Sn Sn O O Sn Sn O O Sn Sn O O Sn Sn O O Sn Sn O O Sn Sn O O Sn Sn O O Sn Co Co Co Co Co Co Co Co Co Co Co Co Co Co Co Co Co Co Co Co Co Co Co Co Co Co Co Co Co Co Co Co Co Co Co", "substrate_atoms": 40, "positions_from_the_learned_potential_A": [[-0.0, 1.9, 6.67], [3.79, 3.8, 7.83], [1.89, 1.9, 7.83], [-1.9, 3.8, 8.99], [0.0, 1.9, 11.58], [0.0, 0.0, 12.73], [1.9, 1.9, 12.73], [-1.9, 3.8, 13.88], [0.0, 1.9, 16.35], [0.0, 0.0, 17.5], [1.9, 1.9, 17.5], [-1.9, 3.8, 18.65], [0.0, 1.9, 21.12], [0.0, 0.0, 22.27], [1.9, 1.9, 22.27], [-1.9, 3.8, 23.42], [0.0, 1.89, 26.03], [3.76, 3.78, 27.19], [-1.89, 5.65, 27.19], [-1.9, 3.79, 28.31], [-0.0, 5.7, 6.67], [-0.01, 3.8, 7.83], [1.89, 5.7, 7.83], [1.89, 3.8, 8.99], [-0.0, 5.7, 11.58], [0.0, 3.8, 12.73], [-1.9, 1.9, 12.73], [1.9, 3.8, 13.88], [-0.0, 5.7, 16.35], [0.0, 3.8, 17.5], [-1.9, 1.9, 17.5], [1.9, 3.8, 18.65], [-0.0, 5.7, 21.12], [0.0, 3.8, 22.27], [-1.9, 1.9, 22.27], [1.9, 3.8, 23.42], [0.01, 5.69, 26.03], [0.04, 3.79, 27.19], [-1.9, 1.93, 27.19], [1.9, 3.79, 28.31], [1.51, 2.64, 41.33], [-1.52, 4.92, 39.52], [1.51, 2.64, 37.71], [-1.52, 4.92, 35.9], [1.51, 2.64, 34.09], [-1.52, 4.92, 32.28], [1.51, 2.64, 30.47], [-0.01, 5.68, 41.33], [0.75, 4.16, 39.52], [-0.01, 5.68, 37.71], [0.75, 4.16, 35.9], [-0.01, 5.68, 34.09], [0.75, 4.16, 32.28], [-0.01, 5.68, 30.47], [-3.04, 4.16, 41.33], [-2.28, 2.64, 39.52], [-3.04, 4.16, 37.71], [-2.28, 2.64, 35.9], [-3.04, 4.16, 34.09], [-2.28, 2.64, 32.28], [-3.04, 4.16, 30.47], [-0.77, 3.4, 41.33], [-0.01, 1.88, 39.52], [-0.77, 3.4, 37.71], [-0.01, 1.88, 35.9], [-0.77, 3.4, 34.09], [-0.01, 1.88, 32.28], [-0.77, 3.4, 30.47], [2.27, 4.92, 41.33], [3.03, 3.4, 39.52], [2.27, 4.92, 37.71], [3.03, 3.4, 35.9], [2.27, 4.92, 34.09], [3.03, 3.4, 32.28], [2.27, 4.92, 30.47]], "relaxed_positions_A": [[-0.0, 1.9, 6.67], [3.79, 3.8, 7.83], [1.89, 1.9, 7.83], [-1.9, 3.8, 8.99], [0.0, 1.9, 11.58], [0.0, 0.0, 12.73], [1.9, 1.9, 12.73], [-1.9, 3.8, 13.88], [0.0, 1.9, 16.35], [0.0, 0.0, 17.5], [1.9, 1.9, 17.5], [-1.9, 3.8, 18.65], [0.0, 1.9, 21.12], [0.0, 0.0, 22.27], [1.9, 1.9, 22.27], [-1.9, 3.8, 23.42], [0.0, 1.89, 25.92], [3.75, 3.78, 27.06], [-1.89, 5.63, 27.06], [-1.9, 3.79, 28.21], [-0.0, 5.7, 6.67], [-0.01, 3.8, 7.83], [1.89, 5.7, 7.83], [1.89, 3.8, 8.99], [0.0, 5.7, 11.58], [0.0, 3.8, 12.73], [-1.9, 1.9, 12.73], [1.9, 3.8, 13.88], [0.0, 5.7, 16.35], [0.0, 3.8, 17.5], [-1.9, 1.9, 17.5], [1.9, 3.8, 18.65], [0.0, 5.7, 21.12], [0.0, 3.8, 22.27], [-1.9, 1.9, 22.27], [1.9, 3.8, 23.42], [0.0, 5.69, 25.9], [0.06, 3.8, 27.06], [-1.9, 1.95, 27.06], [1.9, 3.79, 28.21], [1.51, 2.64, 41.38], [-1.53, 4.92, 39.57], [1.51, 2.64, 37.76], [-1.53, 4.92, 35.95], [1.51, 2.64, 34.13], [-1.53, 4.93, 32.35], [1.5, 2.65, 30.49], [-0.01, 5.68, 41.38], [0.75, 4.16, 39.57], [-0.01, 5.68, 37.76], [0.75, 4.16, 35.95], [-0.01, 5.68, 34.14], [0.74, 4.16, 32.35], [-0.01, 5.68, 30.56], [-3.04, 4.16, 41.38], [-2.28, 2.64, 39.57], [-3.04, 4.16, 37.76], [-2.28, 2.64, 35.95], [-3.04, 4.16, 34.13], [-2.28, 2.63, 32.35], [-3.04, 4.17, 30.49], [-0.77, 3.4, 41.38], [-0.01, 1.88, 39.57], [-0.77, 3.4, 37.76], [-0.01, 1.88, 35.95], [-0.77, 3.4, 34.13], [-0.01, 1.88, 32.34], [-0.77, 3.39, 30.5], [2.27, 4.92, 41.38], [3.03, 3.4, 39.57], [2.27, 4.92, 37.76], [3.03, 3.4, 35.95], [2.27, 4.92, 34.13], [3.04, 3.4, 32.35], [2.28, 4.91, 30.5]], "largest_force_eV_per_A": 0.026}, "notes_on_the_results": {"known_limit": "Against measurements of liquid metals on crystals with a gap, this method's works of separation did worse than predicting no change. They are those of ideal, clean faces, and can be many times the measured ones, above all on diamond, SiC and nitrides. ", "warnings": ["r²SCAN all but closes SnO's gap, so its edges are less sure.", "The Fermi level has reached r²SCAN's own conduction band, whose carriers hold it back, so the barriers are less sure. The edges are read just behind the relaxed atoms.", "A negative barrier's size isn't reliable, since the edges were corrected after the charge had settled, and the k-mesh misses the band's extremum. It means that there is little or no barrier, and that the other is about the gap."]}, "run_times": ["structure search with the learned potential PET-MAD and D3 (75 atoms): 95 s on 16 vCPUs (Intel Xeon).", "r²SCAN+rVV10 potentials and edges of a bulk crystal in our DFT code (4 atoms): 7 s on 16 vCPUs (Intel Xeon).", "HSE06 band edges of a bulk crystal in our DFT code (4 atoms): 8 s on 16 vCPUs (AMD EPYC).", "r²SCAN+rVV10 relaxation of a slab in our DFT code, 3 runs (35 to 75 atoms): 86 to 718 s each on 16 vCPUs (AMD EPYC, Intel Xeon).", "r²SCAN+rVV10 single point of a slab in our DFT code, 3 runs (35 to 75 atoms): 51 to 647 s each on 16 vCPUs (Intel Xeon)."]}